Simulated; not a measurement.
{"formula": "IrAlSi", "space_group": "Pmn2_1", "property": "orbital make-up of the electronic states", "method": {"name": "r²SCAN, with Löwdin's projections of the states", "program": "our DFT code", "known_error": "In our tests on 61 crystals, our DFT code and VASP agreed within 0.05 eV on a centre and 1 point on a share nine times in ten, but another choice of orbitals often changes a share by 10 to 60% of itself, and typically moves a centre by 0.1 eV, or by 0.3 for an early metal's d and 0.7 for a metal's p."}, "notes": ["Our DFT code projects the states on free atoms' orbitals, made orthogonal by Löwdin's method, and our own script averages over energy, so counts and shares are approximate.", "A shell's centre is the mean energy of the middle 80% of its filled states, over all its element's atoms, and its marks are the means around their 10% and 90% points. Its count includes its share of the bonds, so a formally empty shell has one too.", "Energies are from the Fermi level, and states are counted down to −12 eV, or −17 for Al 3p and Si 3p. A shell may have gaps between its marks, so its centre is a mean and needn't be a level. Weight in a distant band can pull a mark far out, and the centre too.", "Densities of states are of both spins, and are converged to about 5%, except beside narrow peaks and in dips. Those at the Fermi level are averaged over about 0.1 eV, so beside a steep edge they take in its tail.", "The rest of the states lies in shells that aren't named, such as most elements' outer s, or in no orbital, as between the atoms. Most metals' empty p shells aren't projected on, so their neighbours' counts and shares take in part of that weight.", "These states are calculated without spin–orbit coupling, which would split Ir 5d."], "values": {"filled_shells": {"Ir 5d": {"electrons_per_atom": 8.1, "centre_eV": -4.0, "lower_mark_eV": -6.6, "upper_mark_eV": -1.7}, "Al 3p": {"electrons_per_atom": 2.1, "centre_eV": -4.79, "lower_mark_eV": -10.5, "upper_mark_eV": -1.0}, "Si 3p": {"electrons_per_atom": 2.7, "centre_eV": -5.18, "lower_mark_eV": -9.2, "upper_mark_eV": -1.3}}, "states_at_the_fermi_level_per_eV_per_atom": 0.29, "mean_states_per_eV_per_atom_in_ranges_from_the_fermi_level": {"−1.5 to 0 eV": 0.35, "−0.3 to 0 eV": 0.27, "0 to 0.3 eV": 0.25, "0 to 1.5 eV": 0.17}, "shares_at_the_fermi_level_percent": {"Ir 5d": 32, "Si 3p": 26, "Al 3p": 20, "the rest": 22}, "states_at_the_fermi_level_per_eV_per_atom_of_its_element": {"Ir 5d": 0.28, "Al 3p": 0.17, "Si 3p": 0.22}}, "structure": {"cell": {"a": 3.583, "b": 6.232, "c": 7.705}, "sites": [["Ir", "2a", 0, 0.026, 0], ["Ir", "2a", 0, 0.4434, 0.2013], ["Al", "2a", 0, 0.2272, 0.6962], ["Al", "2a", 0, 0.6723, 0.4786], ["Si", "2a", 0, 0.0755, 0.3114], ["Si", "2a", 0, 0.6445, 0.9187]], "relaxed_in": "r²SCAN", "starting_structure": "a guess, made by putting other elements into another crystal's structure, and relaxing or resizing it with learned potentials"}, "ground_state": {"method": "r²SCAN", "program": "our DFT code", "energy_above_hull_meV_per_atom": 9, "magnetic_order": "none"}, "notes_on_the_results": {"notes": ["Within 1.5 eV of the Fermi level the density of states, per eV and atom and averaged over about 0.1 eV, is highest (0.46) at −1.15 eV. Within 1.5 eV of the Fermi level it is lowest (0.12) at +1.05 eV."]}, "run_times": {"this_property": ["Our DFT code, r²SCAN single point with density of states (12 atoms, 300 k-points, 1,782-point k-mesh for the density of states): 37 s on 16 vCPUs (AMD EPYC)."]}}